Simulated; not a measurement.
{"formula": "AgBi4F13", "space_group": "I-4", "property": "phonon spectrum", "method": {"name": "harmonic phonons by finite displacements in r²SCAN", "program": "The DFT code for the forces and phonopy 4.13 for the interpolation, with our own scripts for the force constants and sums", "known_error": "In our tests of r²SCAN on insulators without moments, the highest optical frequency at Γ, without any longitudinal shift, was typically 1.3% from the measured one (91 crystals) and the entropy at 298 K 1.2% (62), with nine in ten within about 6 and 4%, but one soft polar mode was 30% too low."}, "notes": ["The force constants are from frozen waves at 4 distinct wavevectors, on a superlattice that is at least 12 Å across.", "The LO–TO splitting is from Born charges and ε∞ found by perturbation theory with r²SCAN.", "The optical frequencies at Γ are without the shift of the longitudinal modes.", "The sums over the modes are given whether or not the crystal survives to each temperature, and leave out anharmonicity and thermal expansion.", "An instability between the calculated wavevectors could be missed, as could a weak one to a uniform strain.", "The Debye temperature is that of a Debye spectrum with the same mean frequency, and can lie far from the usual one, which rests on the sound waves.", "The dispersion's lines are in the reciprocal axes of the conventional cell, and run from Γ up to the wave that doubles the primitive cell. A point with * is interpolated, which is least sure for the lowest branches, and can make a real mode imaginary. At ζ = 0 the longitudinal modes have their shift for that direction.", "Wavevectors q are in the reciprocal axes of the conventional cell. After ≡ comes the shortest equivalent one.", "The vibrations are calculated without spin–orbit coupling, which can shift them with such heavy atoms.", "The remaining notes are on the crystal's structure and ground state.", "r²SCAN puts Cu's and Ag's filled d levels too high, so such a compound's gap is typically 1 to 2 eV too narrow, and can close.", "With spin–orbit coupling a gap in r²SCAN is usually too narrow, so it needn't be nearer the real one than the gap without."], "structure": {"cell": {"a": 9.093, "c": 6.043}, "sites": [["Ag", "2a", 0, 0, 0], ["Bi", "8g", 0.0618, 0.2976, 0.5095], ["F", "2c", 0, 0.5, 0.25], ["F", "8g", 0.0665, 0.3588, 0.8935], ["F", "8g", 0.0834, 0.8588, 0.6871], ["F", "8g", 0.1204, 0.7704, 0.2765]], "relaxed_in": "r²SCAN", "starting_structure": "a guess, made by putting other elements into another crystal's structure, and relaxing or resizing it with learned potentials"}, "values": {"has_imaginary_modes": false, "highest_frequency_cm-1": 458, "optical_frequencies_at_gamma_cm-1": [48, 48, 67, 71, 79, 79, 93, 93, 98, 110, 112, 131, 133, 133, 137, 147, 153, 154, 154, 171, 172, 172, 178, 206, 211, 211, 211, 228, 228, 230, 240, 247, 247, 267, 273, 282, 285, 285, 312, 312, 325, 331, 331, 340, 344, 344, 363, 378, 418, 418, 456], "highest_longitudinal_frequency_at_gamma_cm-1": 458, "frequencies_at_zone_boundary_cm-1": {"q = (1/2, 1/2, 0)": [31, 36, 44, 46, 52, 62, 64, 67, 87, 97, 101, 102, 107, 110, 127, 133, 135, 146, 148, 154, 157, 162, 166, 168, 185, 199, 199, 215, 224, 229, 231, 241, 243, 250, 256, 269, 272, 292, 292, 300, 306, 312, 314, 315, 322, 334, 335, 349, 352, 376, 403, 415, 446, 446], "q = (1/2, 0, 1/2)": [35, 40, 44, 52, 57, 61, 66, 77, 84, 95, 98, 106, 110, 118, 123, 128, 130, 138, 143, 147, 152, 161, 172, 175, 189, 193, 199, 208, 216, 222, 234, 234, 240, 249, 256, 263, 273, 282, 287, 292, 303, 312, 315, 322, 327, 331, 340, 352, 364, 381, 410, 424, 433, 441], "q = (0, 0, 1) ≡ (1, 0, 0)": [37, 37, 38, 62, 62, 71, 71, 77, 77, 90, 101, 101, 101, 125, 125, 125, 136, 139, 150, 150, 161, 172, 178, 181, 181, 190, 202, 208, 221, 221, 232, 253, 253, 259, 273, 273, 281, 287, 299, 299, 309, 309, 312, 319, 322, 330, 331, 331, 341, 387, 424, 426, 431, 431]}, "dispersion_cm-1": {"(ζ, 0, 0)": {"ζ = 0": [0, 0, 0, 48, 50, 67, 71, 79, 81, 93, 98, 110, 112, 116, 131, 133, 137, 142, 147, 153, 154, 167, 171, 172, 178, 201, 206, 211, 211, 225, 228, 230, 240, 246, 247, 267, 273, 282, 284, 285, 312, 312, 324, 325, 331, 332, 340, 344, 363, 378, 388, 418, 444, 456], "ζ = 1/2*": [28, 33, 44, 46, 52, 63, 74, 77, 79, 93, 100, 107, 110, 115, 120, 133, 136, 146, 149, 153, 159, 167, 169, 173, 185, 190, 199, 209, 222, 227, 233, 243, 248, 251, 257, 264, 277, 282, 289, 300, 307, 314, 318, 322, 323, 332, 337, 340, 353, 380, 399, 421, 437, 450], "ζ = 1": [37, 37, 38, 62, 62, 71, 71, 77, 77, 90, 101, 101, 101, 125, 125, 125, 136, 139, 150, 150, 161, 172, 178, 181, 181, 190, 202, 208, 221, 221, 232, 253, 253, 259, 273, 273, 281, 287, 299, 299, 309, 309, 312, 319, 322, 330, 331, 331, 341, 387, 424, 426, 431, 431]}, "(ζ, ζ, 0)": {"ζ = 0": [0, 0, 0, 48, 50, 67, 71, 79, 81, 93, 98, 110, 112, 116, 131, 133, 137, 142, 147, 153, 154, 167, 171, 172, 178, 201, 206, 211, 211, 225, 228, 230, 240, 246, 247, 267, 273, 282, 284, 285, 312, 312, 324, 325, 331, 332, 340, 344, 363, 378, 388, 418, 444, 456], "ζ = 1/4*": [21, 23, 37, 48, 51, 63, 68, 74, 77, 95, 101, 106, 111, 116, 127, 130, 142, 144, 147, 152, 157, 163, 167, 171, 184, 192, 206, 215, 220, 224, 231, 233, 244, 247, 252, 265, 276, 280, 287, 296, 307, 312, 321, 326, 327, 329, 340, 344, 358, 377, 394, 418, 443, 453], "ζ = 1/2": [31, 36, 44, 46, 52, 62, 64, 67, 87, 97, 101, 102, 107, 110, 127, 133, 135, 146, 148, 154, 157, 162, 166, 168, 185, 199, 199, 215, 224, 229, 231, 241, 243, 250, 256, 269, 272, 292, 292, 300, 306, 312, 314, 315, 322, 334, 335, 349, 352, 376, 403, 415, 446, 446]}, "(0, 0, ζ)": {"ζ = 0": [0, 0, 0, 48, 48, 67, 72, 79, 79, 93, 93, 98, 110, 113, 131, 133, 133, 137, 150, 154, 154, 165, 172, 172, 178, 205, 211, 211, 211, 228, 228, 230, 240, 247, 247, 267, 273, 282, 285, 285, 294, 312, 325, 331, 331, 340, 344, 344, 358, 378, 411, 418, 418, 458], "ζ = 1/2*": [36, 36, 50, 50, 52, 66, 74, 74, 77, 89, 102, 107, 107, 114, 123, 123, 136, 145, 145, 146, 158, 166, 170, 170, 178, 202, 208, 208, 212, 215, 235, 235, 236, 255, 261, 261, 262, 275, 292, 292, 301, 308, 318, 318, 327, 343, 343, 347, 361, 378, 412, 430, 430, 441], "ζ = 1": [37, 37, 38, 62, 62, 71, 71, 77, 77, 90, 101, 101, 101, 125, 125, 125, 136, 139, 150, 150, 161, 172, 178, 181, 181, 190, 202, 208, 221, 221, 232, 253, 253, 259, 273, 273, 281, 287, 299, 299, 309, 309, 312, 319, 322, 330, 331, 331, 341, 387, 424, 426, 431, 431]}}, "density_of_states": {"bin_width_cm-1": 25, "percent_of_modes": [0, 6, 7, 6, 7, 8, 8, 5, 7, 7, 6, 6, 8, 7, 2, 2, 3, 4, 0]}, "mean_frequency_cm-1": 211, "mean_frequency_by_element_cm-1": {"Ag": 75, "Bi": 104, "F": 255}, "debye_temperature_of_the_mean_frequency_K": 406, "widest_gap_cm-1": 9, "branch_groups": [{"branches": 49, "range_cm-1": [0, 367], "kinetic_energy_percent": {"F": 70, "Bi": 24}}, {"branches": 5, "range_cm-1": [376, 458], "kinetic_energy_percent": {"F": 96}}], "zero_point_energy_meV_per_atom": 39.3, "vibrational_free_energy_meV_per_atom": {"50 K": 39, "100 K": 35, "200 K": 18, "298 K": -9, "600 K": -133, "1000 K": -356}, "vibrational_entropy_J_per_K_mol_atoms": {"50 K": 3.8, "100 K": 10.3, "200 K": 22.0, "298 K": 30.5, "600 K": 47.0, "1000 K": 59.5}, "isochoric_heat_capacity_J_per_K_mol_atoms": {"50 K": 6.2, "100 K": 13.1, "200 K": 20.1, "298 K": 22.5, "600 K": 24.3, "1000 K": 24.7}, "isochoric_specific_heat_at_298_K_J_per_g_K": 0.34, "mean_on_site_force_constant_N_per_m": {"Ag": 50, "Bi": 195, "F": 83}, "rms_displacement_along_one_axis_at_298_K_Å": {"Ag": 0.158, "Bi": 0.095, "F": 0.116}, "rms_displacement_along_one_axis_at_0_K_Å": {"Ag": 0.052, "Bi": 0.033, "F": 0.065}, "rms_displacement_by_axis_at_298_K_Å": {"Ag": {"c": 0.093, "perpendicular to c": 0.182}, "Bi": {"c": 0.098, "perpendicular to c": 0.093}, "F": {"c": 0.115, "perpendicular to c": 0.117}}}, "ground_state": {"method": "r²SCAN", "program": "dft", "energy_above_hull_meV_per_atom": 0, "magnetic_order": "none"}, "notes_on_the_results": {"notes": ["The zone's boundary is listed only where a wave doubles the cell. The softest mode there has 62% of its kinetic energy on Bi, 25% on Ag and 13% on F. Ag moves furthest."]}, "run_times": {"this_property": ["r²SCAN single point, 29 runs (18 atoms, 4×4×4 k-mesh): 17 to 38 s each on 4 vCPUs (AMD EPYC), summing to 15 min.", "r²SCAN single point, 95 runs (36 atoms, 32 k-points): 11 to 29 s each on 16 vCPUs (AMD EPYC), summing to 33 min.", "r²SCAN DFPT permittivity and Born charges with their ground state (18 atoms, 45 k-points, further k-points of its own for the field's response): 14 s on 16 vCPUs (AMD EPYC).", "phonopy, phonon spectrum and thermal properties from given force constants (18 atoms): 7 s on 4 vCPUs (AMD EPYC).", "phonopy, phonon density of states from given force constants (18 atoms): 4 s on 4 vCPUs (AMD EPYC).", "phonopy, phonon dispersion from given force constants (18 atoms): 2 s on 4 vCPUs (AMD EPYC).", "Together these used 9.9 vCPU-hours."]}}